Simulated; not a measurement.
{"series": "Mg at the grain boundaries of Al (fcc)", "what_changes": "the boundary", "about": "These values are gathered from the members' own records, and the series may have further members that aren't given here. A pair of members is compared in the methods that have both. The methods disagree on it if two put it in opposite orders, each by more than any stated margin, and it's otherwise too close to tell if one is within that margin. Signs are counted likewise. A percentage is null where the mean size is within the margin. Agreement between methods doesn't show that they're right.", "quantities": [{"quantity": "segregation energy, in eV: the guest's lowest form at the boundary less its lowest in the bulk, so negative where it's bound", "methods_and_checks": ["r²SCAN relaxations, from a learned potential's search, with the other methods as single points on those structures, scaled to their own lattices. They're at 0 K, with one guest in a small periodic cell. In our tests on 14 cases in metals, twice the area moved the lowest segregation energy by 0.04 eV on average (6% of the mean size, and at most 0.20 eV), and the change in the work of separation by 0.05 eV on average (5% of the mean size, and at most 0.39 eV). Harder searches on other potentials found a form over 0.05 eV lower, in the bulk or at the boundary, in none of 40 random cases, and on the faces in 1 of 40. This sort missed its lab check, of segregation energies in metals. Differences between guests' enthalpies in one metal were off by 0.43 eV, or 139% of their measured size. The median of three of our higher-energy boundaries stood for a polycrystal. Ours is the lowest site's energy at 0 K, while a measurement is made hot, and averages over many sites."], "members": [{"member": "Σ3 (111)[1-10] symmetric tilt boundary", "r²SCAN": -0.03, "PBEsol": -0.03, "RPBE": -0.03}, {"member": "Σ11 (113)[1-10] symmetric tilt boundary", "r²SCAN": -0.13, "PBEsol": -0.12, "RPBE": -0.12}, {"member": "Σ3 (112)[1-10] symmetric tilt boundary", "r²SCAN": -0.23, "PBEsol": -0.21, "RPBE": -0.21}, {"member": "Σ11 (332)[1-10] symmetric tilt boundary", "r²SCAN": -0.25, "PBEsol": -0.23, "RPBE": -0.23}, {"member": "Σ19 (331)[1-10] symmetric tilt boundary", "r²SCAN": -0.26, "PBEsol": -0.22, "RPBE": -0.23}, {"member": "Σ5 (310)[001] symmetric tilt boundary", "r²SCAN": -0.59, "PBEsol": -0.49, "RPBE": -0.49}, {"member": "Σ5 (210)[001] symmetric tilt boundary", "r²SCAN": -0.41, "PBEsol": -0.33, "RPBE": -0.34}, {"member": "Σ13 (510)[001] symmetric tilt boundary", "r²SCAN": -0.62, "PBEsol": -0.54, "RPBE": -0.53}], "agreement": {"margin": 0.05, "all methods": {"on_each_member's_sign": {"agree": 7, "disagree": 0, "too_close_to_tell": 1}, "on_each_pair's_order": {"agree": 24, "disagree": 0, "too_close_to_tell": 4}}, "PBEsol against r²SCAN": {"on_each_member's_sign": {"agree": 7, "disagree": 0, "too_close_to_tell": 1}, "on_each_pair's_order": {"agree": 24, "disagree": 0, "too_close_to_tell": 4}, "mean_difference": 0.0437, "mean_absolute_difference_as_percent_of_the_mean_size": 13.9, "mean_absolute_difference_in_changes_between_members_as_percent_of_their_mean_size": 17.9}, "RPBE against r²SCAN": {"on_each_member's_sign": {"agree": 7, "disagree": 0, "too_close_to_tell": 1}, "on_each_pair's_order": {"agree": 24, "disagree": 0, "too_close_to_tell": 4}, "mean_difference": 0.0425, "mean_absolute_difference_as_percent_of_the_mean_size": 13.5, "mean_absolute_difference_in_changes_between_members_as_percent_of_their_mean_size": 18.1}}}, {"quantity": "change in the ideal work of separation, in eV for each guest, when the boundary is parted into two free faces, with the guest in its lowest form on or just under either face", "methods_and_checks": ["r²SCAN relaxations, from a learned potential's search, with the other methods as single points on those structures, scaled to their own lattices. They're at 0 K, with one guest in a small periodic cell. In our tests on 14 cases in metals, twice the area moved the lowest segregation energy by 0.04 eV on average (6% of the mean size, and at most 0.20 eV), and the change in the work of separation by 0.05 eV on average (5% of the mean size, and at most 0.39 eV). Harder searches on other potentials found a form over 0.05 eV lower, in the bulk or at the boundary, in none of 40 random cases, and on the faces in 1 of 40. This sort passed its lab check, of the sign of a guest's effect on cohesion in metals. Most of those measurements are loose, and the size of the change is unchecked."], "members": [{"member": "Σ3 (111)[1-10] symmetric tilt boundary", "r²SCAN": -0.27, "PBEsol": -0.27, "RPBE": -0.25}, {"member": "Σ11 (113)[1-10] symmetric tilt boundary", "r²SCAN": -0.24, "PBEsol": -0.24, "RPBE": -0.17}, {"member": "Σ3 (112)[1-10] symmetric tilt boundary", "r²SCAN": -0.17, "PBEsol": -0.17, "RPBE": -0.11}, {"member": "Σ11 (332)[1-10] symmetric tilt boundary", "r²SCAN": -0.27, "PBEsol": -0.26, "RPBE": -0.21}, {"member": "Σ19 (331)[1-10] symmetric tilt boundary", "r²SCAN": -0.26, "PBEsol": -0.27, "RPBE": -0.2}, {"member": "Σ5 (310)[001] symmetric tilt boundary", "r²SCAN": 0.21, "PBEsol": 0.1, "RPBE": 0.18}, {"member": "Σ5 (210)[001] symmetric tilt boundary", "r²SCAN": -0.01, "PBEsol": -0.06, "RPBE": 0.02}, {"member": "Σ13 (510)[001] symmetric tilt boundary", "r²SCAN": 0.23, "PBEsol": 0.17, "RPBE": 0.2}], "agreement": {"margin": 0.05, "all methods": {"on_each_member's_sign": {"agree": 7, "disagree": 0, "too_close_to_tell": 1}, "on_each_pair's_order": {"agree": 21, "disagree": 0, "too_close_to_tell": 7}}, "PBEsol against r²SCAN": {"on_each_member's_sign": {"agree": 7, "disagree": 0, "too_close_to_tell": 1}, "on_each_pair's_order": {"agree": 21, "disagree": 0, "too_close_to_tell": 7}, "mean_difference": -0.0275, "mean_absolute_difference_as_percent_of_the_mean_size": 14.5, "mean_absolute_difference_in_changes_between_members_as_percent_of_their_mean_size": 19.3}, "RPBE against r²SCAN": {"on_each_member's_sign": {"agree": 7, "disagree": 0, "too_close_to_tell": 1}, "on_each_pair's_order": {"agree": 21, "disagree": 0, "too_close_to_tell": 7}, "mean_difference": 0.03, "mean_absolute_difference_as_percent_of_the_mean_size": 21.7, "mean_absolute_difference_in_changes_between_members_as_percent_of_their_mean_size": 19.3}}}]}